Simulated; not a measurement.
{"property": "nucleation of a metal on a surface: a small cluster, flat against heaped", "metal": "Re", "atoms": 6, "substrate": "Si(111), with one CH₃ on each top Si atom", "series": ["Re clusters on Si(111), with one CH₃ on each top Si atom, by the number of atoms", "Clusters of 6 atoms on Si(111), with one CH₃ on each top Si atom, by the metal", "Clusters of 6 Re atoms, by the substrate"], "slab": "The slab was cut from the bulk crystal, with 3 bilayers and an H-capped back. The lowest bilayer and its H are held. Its cell has 99 atoms. A cluster on top may be only metastable, and bindings can't be compared between metals here.", "method": "Plane-wave PAW DFT, with a dipole correction, a 2×2 k-mesh and 0.03 eV of Gaussian smearing, from which the energies are extrapolated to none. r²SCAN+rVV10 (cutoff 510 eV) chose the structures. PBEsol (510 eV) and rev-vdW-DF2 (510 eV) relaxed those again wherever they give a value, with no wider search. All are on r²SCAN+rVV10's lattice. HSE06+D3(BJ) (510 eV) gives single points on r²SCAN+rVV10's structures. In the DFT code each final energy had a search for lower electronic states with collinear spins, which doesn't try every magnetic order. There is no spin–orbit, zero-point or thermal term, and no vibrations were calculated. The free atom is in each method's lowest state, which needn't be the real atom's.", "search": "The learned potentials PET-MAD-S v1.6.0 and PET-OMat-S v1.0.0 (with D3) and a third one relaxed 522 random, grown and altered starts, and any that split or came within 4.3 Å of its periodic image was dropped. r²SCAN+rVV10 at 450 eV on a 1×1 k-mesh shifted off Γ began to relax 14 of their low structures, and went on with 4, of which 1 had the full settings. A potential also chose some of the relaxations' steps, but every structure here ends on DFT's own forces (at most 0.06 eV/Å, or 0.08 in the other relaxed methods).", "definitions": "A cluster is heaped if an atom sits on top of others, or stands over 1.2 Å above one and clearly further from the slab, so an upright one counts. Any other is called flat, and can be tilted, puckered or even three-dimensional. Either may be a saddle. One under which a bond of the slab has parted counts apart, as reacted. Reactions, alloying and defects weren't searched for. But for their difference, the energies are of the lower of flat and heaped, and a positive binding is a gain.", "known_errors": "This method missed our own marks against measurements. In r²SCAN+rVV10, dimers' binding on metals had a median error of 47% (0.09 eV; always guessing the measured median gives 34%), too strong in 6 of 14, with the right sign in 10 of 11 changes over 0.1 eV. Lone atoms' binding, nearly all on metals, had a median error of 26% (0.53 eV; always guessing the measured median gives 15%), too strong in 21 of 26, with the right sign in 48 of 62 changes over 0.1 eV. Whether the flat cluster of six is the lower gave the observed wetting in 50 of 59 pairs, and wrongly said 'wets' in 9 and 'does not wet' in 0, while guessing that metals alone are wetted gets 50. No nitride, silica or passivated face was among these. A search of twice the effort from another seed, on 25 random pairs of this sort, ended over 0.1 eV lower for 8 of 129 structures and as much higher for 1 (by at most 1.2 eV, or 11% of that one's binding against free atoms). It found 6 forms that the first hadn't, and missed 3. With a denser mesh (and a metal one layer thicker) or a wider sheet, the binding per atom of 12 clusters of four against free atoms moved by at most 0.09 eV (2%). Heaped less flat moved by at most 0.11 eV (10% of its mean size), but for one case whose new search missed the lowest heap, by 2.0 eV.", "doubts": ["Some of these results are doubtful; see the notes after them."], "energies_eV": {"binding per atom, against lone adatoms": {"PBEsol": 5.12, "rev-vdW-DF2": 4.44}, "binding of the last atom, against a lone adatom": {"PBEsol": 8.57, "rev-vdW-DF2": 7.7}, "energy per atom over the bulk metal": {"PBEsol": 3.59, "rev-vdW-DF2": 3.5}, "binding per atom, against free atoms": {"PBEsol": 5.19, "rev-vdW-DF2": 4.58}, "binding against two clusters, of 4 and 2 atoms": {"PBEsol": 9.91, "rev-vdW-DF2": 8.58}, "binding against two clusters, of 3 and 3 atoms": {"PBEsol": 10.87, "rev-vdW-DF2": 9.75}}, "agreement_on_the_sign": {"binding per atom, against lone adatoms": "all 4 methods agree"}, "forms_not_found": {"flat": "Of the flat structures that r²SCAN+rVV10 followed, 2 became heaped."}, "structures_in_r²SCAN+rVV10": {"surface_cell_ang": [[11.53, 0.0], [-5.77, 9.99]], "heaped": {"shape": "three-dimensional", "raised_atoms": 3, "distances_between_neighbours_ang": [2.41, 2.42, 2.42, 2.42, 2.42, 2.42, 2.42, 2.43, 2.43, 2.43, 2.43, 2.43], "each_atom's_nearest_in_the_slab_ang": ["H 2.11, H 2.16, C 2.46", "H 4.02", "H 4.02", "H 2.11, H 2.16, C 2.46", "H 2.11, H 2.16, C 2.46", "H 4.02"], "heights_over_the_clean_slab's_highest_atom_but_H_ang": [2.11, 4.1, 4.1, 2.11, 2.11, 4.1], "largest_move_of_a_slab_atom_but_H_ang": 0.35, "bader_charge_e": 0.22, "atoms'_Hirshfeld_moments_muB": [-0.1, 0.7, 0.7, -0.1, -0.1, 0.7], "moment_of_the_cell_muB": 1.9, "work_function_eV": 4.19, "binding_within_the_cluster_lifted_off_and_frozen_eV": 23.75, "binding_of_that_frozen_cluster_to_the_slab_eV": 1.88, "distance_to_its_periodic_image_ang": 9.1, "atoms_from_its_middle_ang": ["Re 0.00 1.40 -0.99", "Re 1.21 0.70 0.99", "Re -1.21 0.69 0.99", "Re 1.21 -0.70 -0.99", "Re -1.21 -0.70 -0.99", "Re 0.00 -1.40 0.99"], "nearest_slab_atoms_ang": ["H -2.17 -0.20 -2.80", "H 1.26 -1.78 -2.81", "H 0.91 1.99 -2.80", "H -0.95 2.18 -2.77", "H 2.37 -0.27 -2.77", "H -1.43 -1.92 -2.77", "C 2.20 -1.30 -3.16", "C 0.03 2.56 -3.16", "C -2.23 -1.25 -3.16", "H 3.05 -1.94 -2.94", "H 0.15 3.62 -2.94", "H -3.21 -1.67 -2.94"]}}, "states_in_HSE06+D3(BJ)": {"heaped": {"moment_of_the_cell_muB": 1.9, "highest_filled_and_lowest_empty_level_on_the_mesh_from_the_vacuum_eV": [-4.31, -4.25]}, "clean slab": {"band_edges_from_the_vacuum_on_a_3x3_mesh_through_Gamma_eV": [-4.23, -2.56]}}, "lone_adatom": {"binding_against_the_free_atom_eV": {"PBEsol": 0.08, "rev-vdW-DF2": 0.14}, "in_r²SCAN+rVV10": {"each_atom's_nearest_in_the_slab_ang": ["H 3.28"], "heights_over_the_clean_slab's_highest_atom_but_H_ang": [3.29], "largest_move_of_a_slab_atom_but_H_ang": 0.01, "bader_charge_e": 0.03, "atoms'_Hirshfeld_moments_muB": [5.0], "moment_of_the_cell_muB": 5.0, "highest_filled_and_lowest_empty_level_on_the_mesh_from_the_vacuum_eV": [-4.12, -2.88]}}, "free_atom's_unpaired_electrons": {"r²SCAN+rVV10": 5.0, "PBEsol": 5.0, "rev-vdW-DF2": 5.0, "HSE06+D3(BJ)": 5.0}, "bulk_metal_cohesive_energy_eV": {"r²SCAN+rVV10": 7.96, "PBEsol": 8.79, "rev-vdW-DF2": 8.08}, "clean_slab_in_r²SCAN+rVV10": {"band_edges_from_the_vacuum_on_a_3x3_mesh_through_Gamma_eV": [-3.96, -2.72]}, "other_runs": "Those of the lone adatom, the clean slab and the other references are in this pair's record of two atoms, and each smaller cluster's in its own.", "notes_on_the_results": {"doubts": ["With 1, 2 and 3 Re a reacted structure lies lower in r²SCAN+rVV10, so the intact ones that the energies use are only metastable."]}, "run_times": ["relaxations with a learned potential, and not DFT, 4 runs (105 atoms): 1 to 31 s each on one shared H100.", "search for a cluster's structures on the learned potential PET-MAD-S v1.6.0 (105 atoms): 827 s on 8 vCPUs (Intel Xeon).", "search for a cluster's structures on the learned potential PET-OMat-S v1.0.0 (105 atoms): 716 s on 8 vCPUs (Intel Xeon).", "r²SCAN+rVV10 points of a first look at a cluster (first steps chosen on PET-MAD-S v1.6.0, corrected to them), in the DFT code, 4 runs (105 atoms): 23 to 30 s each on one H100.", "r²SCAN+rVV10 points of a first look at a cluster (first steps chosen on PET-OMat-S v1.0.0, corrected to them), in the DFT code, 6 runs (105 atoms): 24 to 27 s each on one H100.", "r²SCAN+rVV10 points of a first look at a cluster, in the DFT code, 4 runs (105 atoms): 15 to 23 s each on one H100.", "r²SCAN+rVV10 points that relax a cluster, in the DFT code, 2 runs (105 atoms): 9 to 11 s each on one H100.", "r²SCAN+rVV10 points that relax a cluster (first steps chosen on PET-MAD-S v1.6.0, corrected to them), in the DFT code, 2 runs (105 atoms): 26 to 27 s each on one H100.", "r²SCAN+rVV10 points that relax a cluster, with the search for lower states (first steps chosen on PET-MAD-S v1.6.0, corrected to them), in the DFT code (105 atoms): 38 s on one H100.", "PBEsol points that relax a cluster, with the search for lower states (first steps chosen on PET-MAD-S v1.6.0, corrected to them), in the DFT code (105 atoms): 42 s on one H100.", "rev-vdW-DF2 points that relax a cluster, with the search for lower states (first steps chosen on PET-MAD-S v1.6.0, corrected to them), in the DFT code (105 atoms): 47 s on one H100.", "HSE06+D3(BJ) single point of a cluster on its slab, with the search for lower states, in the DFT code (105 atoms): 120 s on one H100.", "r²SCAN+rVV10 single points of a cluster lifted off its slab, with the search for lower states, in the DFT code (6 atoms): 14 s on one H100."]}